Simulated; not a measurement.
{"formula": "RaAuO2", "space_group": "C2/m", "property": "orbital make-up of the electronic states", "method": {"name": "r²SCAN, with Löwdin's projections of the states", "program": "our DFT code", "known_error": "In our tests on 61 crystals, our DFT code and VASP agreed within 0.05 eV on a centre and 1 point on a share nine times in ten, but another choice of orbitals often changes a share by 10 to 60% of itself, and typically moves a centre by 0.1 eV, or by 0.3 for an early metal's d and 0.7 for a metal's p."}, "notes": ["Our DFT code projects the states on free atoms' orbitals, made orthogonal by Löwdin's method, and our own script averages over energy, so counts and shares are approximate.", "A shell's centre is the mean energy of the middle 80% of its filled states, over all its element's atoms, and its marks are the means around their 10% and 90% points. Its count includes its share of the bonds, so a formally empty shell has one too.", "What a shell has below the lowest energy that is counted, as in the 2s bands of N, O and F, is left out, so its count can be short.", "Energies are from the valence-band top, and states are counted down to −12 eV. A shell may have gaps between its marks, so its centre is a mean and needn't be a level. Weight in a distant band can pull a mark far out, and the centre too.", "The shares of the highest filled and the lowest empty state are means over any states that are degenerate with them. Those within 0.3 eV can differ, since a flatter band nearby can outweigh that state.", "The rest of the states lies in shells that aren't named, such as most elements' outer s, or in no orbital, as between the atoms. Most metals' empty p shells aren't projected on, so their neighbours' counts and shares take in part of that weight.", "The empty d shell of Ra is projected on for the shares, and not for the counts.", "The d shell of Ra is wide enough to take in part of the neighbours' states, so its weight in the filled states can be too high.", "These states are calculated without spin–orbit coupling, which would split Au 5d.", "The remaining notes are on the crystal's structure and ground state.", "Nearly all the compounds of Ra from which the hull is built are copies of like elements' compounds, so a missing competing phase is likelier than usual.", "In our tests on compounds of Rh, Ir, Pd, Pt or Au with oxygen or a halogen, the gap in r²SCAN was typically 30 to 50% narrower than HSE06's, which may itself be too wide."], "structure": {"cell": {"a": 7.457, "b": 10.336, "c": 3.995, "beta": 90.29}, "sites": [["Ra", "4e", 0.25, 0.25, 0], ["Au", "2c", 0, 0, 0.5], ["Au", "2d", 0, 0.5, 0.5], ["O", "4h", 0, 0.195, 0.5], ["O", "4i", 0.2523, 0, 0.706]], "relaxed_in": "r²SCAN", "starting_structure": "a guess, made by putting other elements into another crystal's structure, with its cell estimated from like compounds, by learned potentials and a fit to DFT's volumes"}, "values": {"filled_shells": {"Au 5d": {"electrons_per_atom": 9.1, "centre_eV": -3.96, "lower_mark_eV": -5.9, "upper_mark_eV": -1.6}, "O 2p": {"electrons_per_atom": 5.2, "centre_eV": -2.81, "lower_mark_eV": -6.2, "upper_mark_eV": -0.8}}, "shares_within_0.3_eV_of_the_valence_band_top_percent": {"O 2p": 69, "Au 5d": 23, "Ra 6d": 1, "the rest": 6}, "shares_within_0.3_eV_of_the_conduction_band_bottom_percent": {"O 2p": 39, "Au 5d": 35, "Ra 6d": 8, "the rest": 18}, "shares_of_the_highest_filled_state_percent": {"O 2p": 71, "Au 5d": 22, "the rest": 7}, "shares_of_the_lowest_empty_state_percent": {"Au 5d": 35, "O 2p": 30, "Ra 6d": 9, "the rest": 26}}, "ground_state": {"method": "r²SCAN", "program": "our DFT code", "energy_above_hull_meV_per_atom": 35, "magnetic_order": "none"}, "run_times": {"this_property": ["Our DFT code, r²SCAN single point with density of states, 2 runs (8 atoms, 112 k-points, 1,134-point k-mesh for the density of states): 33 to 38 s each on 16 vCPUs (Intel Xeon).", "Of these, the runs added for the analysis of the shells (methods run: r²SCAN) used 10 vCPU-minutes.", "Of these, the runs added for the analysis of the band edges (methods run: r²SCAN) used 8.8 vCPU-minutes.", "A calculation may also rest on runs that weren't added for it."]}}